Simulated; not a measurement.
{"film": "amorphous In–Ga–Zn oxide (In:Ga:Zn = 3:1:1)", "defect": "an added H₂ molecule", "series": "H₂ molecules in amorphous In–Ga–Zn oxide (In:Ga:Zn = 3:1:1), from site to site", "method": "Plane-wave PAW DFT in our DFT code, at the one k-point (¼, ¼, ¼) and at the film's own fixed lattice. r²SCAN found the structures, with the middle of a smooth cutoff at 330 eV in the searches and then at 540 eV. HSE06, DD-PBE0 and HISS are single points at those structures, at 510 eV. DD-PBE0 has 1/ε∞ = 0.26 of exact exchange, by the film's calculated ε∞, and HISS is a double range-separated hybrid. An even number of electrons was relaxed without spin, and then tested for a lower magnetic state in r²SCAN, but in the hybrids only at saddles with a narrow gap. \"HSE06, relaxed\" is no single point, but has each structure converged again in HSE06. At each charge DFT relaxed starting structures about the site, and for a full shell that stayed there a learned potential proposed more. The lowest form at the site was taken, which needn't be the lowest in the cell. Where hops were searched, it then settled, step by step, into any lower minimum that it reaches with its electrons kept, either over less than 0.2 eV or, if that minimum is no hop away, by a way no higher than its lowest hop. Values are for the settled form unless they say otherwise. Only intact H₂ was searched, and a split pair may lie lower. Its turning is treated as a harmonic vibration, which is crude in a wide void. A hop moves an O or H by over 1.5 Å to another site, or changes what an H is bonded to. It keeps any trapped electrons at every minimum and saddle on its way, and in r²SCAN has a barrier back of at least 0.15 eV. Its barrier is r²SCAN's highest saddle over the start, with no zero-point energy or correction for images. Where it has several, those within 0.1 eV of that one were tested too, and some lower ones, as where its prefactor is large. Its rate adds the waiting time over any of them that lengthens the wait by a quarter or more in some method. An untested one may still be the slowest. A rate is along that one way, and counts no time in any minimum but the start. A hop's end may fall further. A single hop may be undone, so these aren't the activation energies of diffusion. Climbing-image nudged elastic bands (NEBs) ran towards the likeliest neighbouring minima. A saddle was sought at each hump, and any that converged was relaxed down both sides, until saddles, or NEBs with no hump, joined the two ends, or a few rounds had run. The lowest hops found are given, with each sort of end in turn. Rates are from harmonic transition-state theory with quantum modes and no thermal expansion, times Skodje and Truhlar's tunnelling factor for a parabolic barrier. A prefactor is one saddle's rate divided by exp(−barrier/kT), so it includes the zero-point energy, which the barrier leaves out. Every method's rate has r²SCAN's prefactor, in which any other mode within 15 cm⁻¹ of zero counts as 15. The modes are the whole cell's, at the lower cutoff. Structures and charges are r²SCAN's. In, Ga and Zn count as bonded to O within 2.65, 2.35 and 2.5 Å, and to H within 2.45, 2.2 and 2.25. A bond to O is broken or made if it passes that by 0.15 Å on both sides. Coordinates are in Å from the O, the vacant site, the H or the middle of two H.", "film's_making": "The film is modelled by 8 cubic, periodic and stoichiometric cells of 168 atoms, with no surface and no hydrogen of their own. A learned potential cooled each from a melt, at 10 K/ps from 1,900 to 700 K, at no pressure. r²SCAN relaxed the cells to zero pressure, though a cube keeps a shear stress of about 1 GPa, and aged them: it put a vacancy (neutral, and +2) or a proton at each O, or a hydride beside each metal atom, relaxed, undid that and relaxed again, and kept any form that was over 0.04 eV lower with no O–O or metal–metal bond. A wider search can still find lower ones. A sputtered or ALD film isn't made so, and its structure may differ.", "known_errors": "At 34 sites r²SCAN's search was repeated with twice the effort and another seed. Of their 50 lowest barriers, 37 stayed within 0.05 eV. The rest moved by a median of 24%, and three several-fold, mostly as the defect began in another form. At the full cutoff and with opposite finite differences, 12 hops' r²SCAN prefactors moved by 0.08 of a decade (root mean square; 20%), but the harmonic approximation itself wasn't tested. Converged again in cells eight times as large, in r²SCAN at the lower cutoff, 61 barriers moved by 0.10 eV (root mean square; 12% of their mean), and most where the defect rearranges the film widely. Nine more had saddles whose filled level lay over r²SCAN's conduction edge or within 0.3 eV of it, and at least four of those ionised. Even with their electrons kept at the defect, the nine fell by 25% on average (17% in HSE06 at those structures), and two by over 75%. At the same structures, 31 r²SCAN barriers differed in VASP by 0.05 eV (root mean square; 6%). Against the RPA at the same structures, 36 barriers of defects with H were on average 12% lower in r²SCAN, and 7 to 8% in HSE06 and DD-PBE0, while HISS's scattered by 12%. For 24 of bare vacancies, the root mean square difference was 5% in HSE06 and DD-PBE0, 10% in r²SCAN and 14% in HISS.", "lab_check": "We found no measured barrier or rate that is known to be this defect's, so these values are unchecked. Models of films' anneals and transistors' drift that were built on like calculations have missed their tests against measurements.", "cell": {"atoms": "In42 Ga14 Zn14 O98", "side_Å": 13.07, "film's_density_g/cm³": 6.27}, "site": "cell 5, site 159, an O that was chosen beside its cell's widest void", "charges": [{"charge": "0", "start": {"hydrogen_is": "H₂", "hydrogen": [{"nearest_O_Å": 2.244, "other_H_Å": 0.746, "Bader_charge_e": -0.04}, {"nearest_O_Å": 2.347, "other_H_Å": 0.746, "Bader_charge_e": 0.02}]}, "search": "33 relaxations at neighbouring places, 33 NEBs and 39 saddles", "hops": [{"hop": "from H₂ to one H on metal and a hydroxyl", "saddles_on_the_way": 1, "H_moves_Å": [1.94, 2.08], "film's_change": {"furthest_move": "In by 0.38 Å"}, "saddle": {"its_unstable_mode_moves_most": "H", "hydrogen": [{"nearest_O_Å": 2.177, "its_metals": "In at 1.98 Å (5 O)", "other_H_Å": 0.953, "Bader_charge_e": -0.41}, {"nearest_O_Å": 1.255, "next_O_Å": 2.73, "between_those_O_Å": 3.57, "nearest_O's_metals": "In at 2.08 Å (5 O), In at 2.17 Å (6 O), In at 2.24 Å (6 O)", "other_H_Å": 0.953, "Bader_charge_e": 0.4}], "atoms_within_3.5_Å_of_the_moving_H_xyz": "H 0.00 0.00 0.00; H -0.69 0.12 -0.65; O 1.14 0.00 0.54; In 1.92 0.04 -1.39; O -1.78 -2.05 0.28; In -2.39 -0.73 -1.19; In 1.46 2.07 1.30; O -0.53 2.11 1.90; O 1.22 1.77 -2.07; Zn -1.22 -1.93 2.08; In 2.17 -1.21 2.01; O 1.57 -1.89 -2.10; O -3.31 0.95 -0.37", "imaginary_wavenumber_cm⁻¹": 677}, "end": {"hydrogen_is": "one H on metal and a hydroxyl", "hydrogen": [{"nearest_O_Å": 2.506, "its_metals": "In at 1.93 Å (4 O), In at 2.02 Å (5 O)", "other_H_Å": 2.098, "Bader_charge_e": -0.48}, {"nearest_O_Å": 0.97, "next_O_Å": 2.54, "between_those_O_Å": 2.89, "nearest_O's_metals": "In at 2.12 Å (4 O), In at 2.18 Å (6 O), In at 2.32 Å (6 O)", "other_H_Å": 2.098, "Bader_charge_e": 0.59}]}, "end_over_the_start_eV": {"r²SCAN": -0.03, "HSE06": -0.02, "DD-PBE0": -0.02, "HISS": 0.08, "HSE06, relaxed": -0.02}, "barrier_eV": {"r²SCAN": 0.37, "HSE06": 0.42, "DD-PBE0": 0.43, "HISS": 0.53, "HSE06, relaxed": 0.42}, "barrier's_range_across_methods": {"eV": 0.16, "percent_of_their_mean": 36}, "zero-point_change_eV": -0.07, "rates": {"100 °C": {"prefactor_THz": 59.0, "log10_of_the_rate_per_second": {"r²SCAN": 8.8, "HSE06": 8.2, "DD-PBE0": 8.0, "HISS": 6.7, "HSE06, relaxed": 8.2}, "range_in_decades": 2.1, "H's_rate_over_D's": 2.7}, "250 °C": {"prefactor_THz": 26.0, "log10_of_the_rate_per_second": {"r²SCAN": 9.9, "HSE06": 9.4, "DD-PBE0": 9.3, "HISS": 8.4, "HSE06, relaxed": 9.4}, "range_in_decades": 1.5, "H's_rate_over_D's": 2.3}, "400 °C": {"prefactor_THz": 16.0, "log10_of_the_rate_per_second": {"r²SCAN": 10.4, "HSE06": 10.1, "DD-PBE0": 10.0, "HISS": 9.3, "HSE06, relaxed": 10.1}, "range_in_decades": 1.2, "H's_rate_over_D's": 2.1}}}, {"hop": "H₂ moves to another place", "saddles_on_the_way": 1, "H_moves_Å": [6.02, 5.49], "film's_change": {"furthest_move": "O by 0.41 Å"}, "saddle": {"its_unstable_mode_moves_most": "H", "hydrogen": [{"nearest_O_Å": 2.109, "other_H_Å": 0.75, "Bader_charge_e": -0.05}, {"nearest_O_Å": 1.898, "its_metals": "In at 2.43 Å (4 O)", "other_H_Å": 0.75, "Bader_charge_e": 0.02}], "atoms_within_3.5_Å_of_the_moving_H_xyz": "H 0.00 0.00 0.00; H 0.30 0.64 0.25; O -1.88 -0.16 0.94; Ga 0.33 -0.99 -2.17; O 0.40 -2.25 -0.85; O 1.88 -0.14 -1.64; In -2.33 0.96 -0.70; O 1.50 1.82 1.12; O -1.37 -0.26 -2.33; Zn -1.00 -0.18 2.63; In 2.21 1.75 -0.78; In 2.33 -2.14 -0.19; O 2.47 -1.50 1.73", "imaginary_wavenumber_cm⁻¹": 248}, "end": {"hydrogen_is": "H₂", "hydrogen": [{"nearest_O_Å": 1.948, "other_H_Å": 0.754, "Bader_charge_e": 0.03}, {"nearest_O_Å": 2.123, "its_metals": "Zn at 2.21 Å (4 O)", "other_H_Å": 0.754, "Bader_charge_e": -0.06}]}, "end_over_the_start_eV": {"r²SCAN": 0.26, "HSE06": 0.26, "DD-PBE0": 0.26, "HISS": 0.28, "HSE06, relaxed": 0.25}, "barrier_eV": {"r²SCAN": 0.56, "HSE06": 0.55, "DD-PBE0": 0.55, "HISS": 0.58, "HSE06, relaxed": 0.55}, "barrier's_range_across_methods": {"eV": 0.03, "percent_of_their_mean": 6}, "zero-point_change_eV": 0.0, "rates": {"100 °C": {"prefactor_THz": 6.1, "log10_of_the_rate_per_second": {"r²SCAN": 5.2, "HSE06": 5.4, "DD-PBE0": 5.3, "HISS": 5.0, "HSE06, relaxed": 5.4}, "range_in_decades": 0.4, "H's_rate_over_D's": 1.3}, "250 °C": {"prefactor_THz": 6.5, "log10_of_the_rate_per_second": {"r²SCAN": 7.4, "HSE06": 7.5, "DD-PBE0": 7.5, "HISS": 7.2, "HSE06, relaxed": 7.5}, "range_in_decades": 0.3, "H's_rate_over_D's": 1.3}, "400 °C": {"prefactor_THz": 6.6, "log10_of_the_rate_per_second": {"r²SCAN": 8.6, "HSE06": 8.7, "DD-PBE0": 8.7, "HISS": 8.5, "HSE06, relaxed": 8.7}, "range_in_decades": 0.2, "H's_rate_over_D's": 1.4}}}, {"hop": "from H₂ to one H on metal and a hydroxyl", "saddles_on_the_way": 1, "H_moves_Å": [1.91, 1.28], "film's_change": {"furthest_move": "O by 0.49 Å"}, "saddle": {"its_unstable_mode_moves_most": "H", "hydrogen": [{"nearest_O_Å": 2.248, "its_metals": "In at 2.05 Å (5 O)", "other_H_Å": 1.041, "Bader_charge_e": -0.42}, {"nearest_O_Å": 1.21, "next_O_Å": 2.39, "between_those_O_Å": 2.82, "nearest_O's_metals": "In at 2.10 Å (5 O), In at 2.22 Å (6 O), In at 2.23 Å (6 O)", "other_H_Å": 1.041, "Bader_charge_e": 0.44}], "atoms_within_3.5_Å_of_the_moving_H_xyz": "H 0.00 0.00 0.00; H -0.09 -0.54 -0.89; O 0.19 0.71 0.96; O 2.11 -1.12 0.03; In 2.38 0.92 0.68; In -1.52 1.93 1.10; O -2.57 -0.14 -1.04; In -1.48 -1.76 -1.76; In 0.23 -0.10 3.04; O -1.43 2.69 -0.96; O -0.84 -3.12 -0.35; Zn -0.25 -2.95 1.41; O -1.19 -1.72 2.60; O 2.32 -0.32 2.53; In 2.65 -1.13 -1.91; O 2.10 0.64 -2.68; In -2.10 1.27 -2.48", "imaginary_wavenumber_cm⁻¹": 986}, "end": {"hydrogen_is": "one H on metal and a hydroxyl", "hydrogen": [{"nearest_O_Å": 2.501, "its_metals": "In at 1.92 Å (4 O), In at 1.97 Å (5 O)", "other_H_Å": 2.786, "Bader_charge_e": -0.48}, {"nearest_O_Å": 0.974, "next_O_Å": 2.18, "between_those_O_Å": 2.73, "nearest_O's_metals": "In at 2.13 Å (5 O), In at 2.27 Å (6 O), In at 2.30 Å (6 O)", "other_H_Å": 2.786, "Bader_charge_e": 0.6}]}, "end_over_the_start_eV": {"r²SCAN": 0.19, "HSE06": 0.19, "DD-PBE0": 0.2, "HISS": 0.31, "HSE06, relaxed": 0.19}, "barrier_eV": {"r²SCAN": 0.71, "HSE06": 0.75, "DD-PBE0": 0.76, "HISS": 0.9, "HSE06, relaxed": 0.74}, "barrier's_range_across_methods": {"eV": 0.19, "percent_of_their_mean": 25}, "zero-point_change_eV": -0.08, "rates": {"100 °C": {"prefactor_THz": 140.0, "log10_of_the_rate_per_second": {"r²SCAN": 4.6, "HSE06": 4.1, "DD-PBE0": 3.9, "HISS": 2.0, "HSE06, relaxed": 4.1}, "range_in_decades": 2.6, "H's_rate_over_D's": 4.2}, "250 °C": {"prefactor_THz": 43.0, "log10_of_the_rate_per_second": {"r²SCAN": 6.8, "HSE06": 6.4, "DD-PBE0": 6.3, "HISS": 5.0, "HSE06, relaxed": 6.5}, "range_in_decades": 1.8, "H's_rate_over_D's": 3.0}, "400 °C": {"prefactor_THz": 23.0, "log10_of_the_rate_per_second": {"r²SCAN": 8.1, "HSE06": 7.8, "DD-PBE0": 7.7, "HISS": 6.6, "HSE06, relaxed": 7.8}, "range_in_decades": 1.4, "H's_rate_over_D's": 2.5}}}]}], "note_on_the_runs": "A run of rough relaxations has up to four, with the time of all and the steps of the longest.", "run_times": ["rough r²SCAN relaxations of a search, in our DFT code, 9 runs (170 atoms): 123 to 695 s each on 8 vCPUs (AMD EPYC).", "rough r²SCAN bands, with their saddles and descents, in our DFT code, 33 runs (170 atoms): 147 to 3,300 s each on 8 vCPUs (AMD EPYC).", "r²SCAN saddle search and single point, in our DFT code, 3 runs (170 atoms): 289 to 346 s each on 8 vCPUs (AMD EPYC).", "single points in HSE06, DD-PBE0, HISS, with the search for lower states, in our DFT code, 6 runs (170 atoms): 37 to 70 s each on one H200.", "HSE06 saddle search and single point, in our DFT code, 3 runs (170 atoms): 27 to 45 s each on one H200.", "r²SCAN relaxation and single point, in our DFT code, 3 runs (170 atoms): 245 to 296 s each on 8 vCPUs (AMD EPYC).", "HSE06 relaxation and single point, in our DFT code, 3 runs (170 atoms): 23 to 32 s each on one H200.", "the whole cell's rough r²SCAN force constants, by finite differences, in our DFT code, 4 runs (170 atoms): 170 to 227 s each on one H200."]}